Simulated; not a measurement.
{"series": "Zr in place of W at the dislocations of W", "what_changes": "the dislocation", "about": "These values are gathered from the members' own records, and the series may have further members that aren't given here. A pair of members is compared in the methods that have both. The methods disagree on it if two put it in opposite orders, each by more than any stated margin, and it's otherwise too close to tell if one is within that margin. Signs are counted likewise. A percentage is null where the mean size is within the margin. Agreement between methods doesn't show that they're right.", "quantities": [{"quantity": "the binding energy at the best place found, in eV (positive for attraction)", "methods_and_checks": ["Plane-wave PAW DFT, on periodic arrays of dislocations 1 to 4 nm apart. PBEsol relaxed the structures, or RPBE those of Fe, Co and Ni, and the other methods are single points. This kind of calculation narrowly missed its check against measurements. r²SCAN gave 9 of 13 bindings within a factor of 1.5 (median error 18%), while H in Al, N in Fe, O in Ta and Ag in Al were 36 to 70% too weak. Differences between like cases had 13 of 16 signs right, but a median error of 53%, where 50% was allowed. That covers only the hosts Al, Fe, Ni, Cu, Ag, Ta and W."], "members": [{"member": "1/2⟨111⟩ 71° mixed dislocation", "PBEsol": 0.86, "r²SCAN": 0.97, "RPBE": 0.86}, {"member": "1/2⟨111⟩ edge dislocation", "PBEsol": 1.17, "r²SCAN": 1.4, "RPBE": 1.2}, {"member": "1/2⟨111⟩ screw dislocation", "PBEsol": 0.12, "RPBE": 0.13}, {"member": "⟨100⟩ edge dislocation", "PBEsol": 1.46, "r²SCAN": 1.62, "RPBE": 1.42}]}]}